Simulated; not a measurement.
{"formula": "Ga2SbSe4", "space_group": "P4/nnc", "property": "effective masses", "method": {"name": "r²SCAN+rVV10 without spin–orbit coupling or phonons, as the bare bands' conductivity masses, averaged over each edge's carriers at 300 K", "program": "The DFT code and BoltzTraP2 26.3.1", "known_error": "In our tests against HSE06 with spin–orbit coupling, r²SCAN's mean masses were 8% off for the electrons of 12 semiconductors and 13% off for the holes of nine, which were mostly too light."}, "notes": ["A carrier's mass is the harmonic mean over directions.", "The distance to the next band is the least at one k-point, among the states within 0.1 eV of the edge.", "Spin–orbit coupling on its heavy atoms can change the masses markedly.", "Spin–orbit coupling splits a degenerate valence top, and can make the holes' density-of-states mass lighter.", "The remaining notes are on the crystal's structure and ground state.", "The gap in r²SCAN+rVV10 is typically 20 to 30% too narrow, by our tests."], "structure": {"origin_choice": 2, "cell": {"a": 7.666, "c": 12.523}, "sites": [["Ga", "4c", 0.25, 0.75, 0.75], ["Ga", "4d", 0.25, 0.75, 0], ["Sb", "4e", 0.25, 0.25, 0.128], ["Se", "16k", 0.0746, 0.585, 0.126]], "relaxed_in": "r²SCAN+rVV10", "starting_structure": "a guess, made by putting other elements into another crystal's structure, and relaxing or resizing it with learned potentials"}, "values": {"electron_mass_mₑ": 0.6, "electron_masses_by_direction_mₑ": {"in the ab plane": 0.75, "along c": 0.43}, "electron_density_of_states_mass_mₑ": 0.93, "effective_density_of_conduction_states_at_300_K_per_cm3": 2.3e+19, "conduction_bottom_at": "A", "distance_to_the_next_conduction_band_eV": 0.0, "hole_mass_mₑ": 2.0, "hole_masses_by_direction_mₑ": {"in the ab plane": 1.5, "along c": 5.2}, "hole_density_of_states_mass_mₑ": 3.6, "effective_density_of_valence_states_at_300_K_per_cm3": 1.7e+20, "valence_top_at": "A", "distance_to_the_next_valence_band_eV": 0.0}, "ground_state": {"method": "r²SCAN+rVV10", "program": "dft", "energy_above_hull_meV_per_atom": 0, "magnetic_order": "none"}, "notes_on_the_results": {"notes": ["Two bands meet at the conduction bottom, to within 5 meV.", "Two bands meet at the valence top, to within 5 meV."]}, "run_times": {"this_property": ["r²SCAN+rVV10 single point with band energies, 6 runs (28 atoms, 18 k-points): from 12 s (bands at 16 k-points) to 2.3 min (bands at 257 k-points) on 16 vCPUs (AMD EPYC), summing to 8.6 min.", "r²SCAN+rVV10 single point with band energies (28 atoms, 18 k-points, bands at 2 k-points): 23 s on 4 vCPUs (Intel Xeon).", "BoltzTraP2, band interpolation and Boltzmann transport (28 atoms, 10 bands, 574 irreducible k-points): 5 s on 4 vCPUs (Intel Xeon).", "Together these used 2.3 vCPU-hours."]}}